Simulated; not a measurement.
{"property": "binding of a point defect to a dislocation", "host": "Ta", "host_structure": "bcc", "dislocation": "1/2⟨111⟩ edge dislocation", "burgers_vector": "1/2⟨111⟩, 2.84 Å long", "line": "⟨112⟩", "glide_plane": "{110}", "defect": "Mg in place of Ta", "series": ["Substitutes for Ta, and its vacancy, at the 1/2⟨111⟩ edge dislocation in Ta, by defect", "Mg in place of Ta at the dislocations of Ta, by dislocation", "Substitutional Mg at the 1/2⟨111⟩ edge dislocation in bcc elements, by host"], "definition": "The defect's energy in the perfect crystal less that at its best place found at the core, each over the same cell without it, so that a positive value means attraction. The defect is defined by the atoms added and removed, and may take any shape.", "cell": "A periodic cell of 414 atoms, 8.0 Å long along the line, has two straight dislocations of opposite sign. Each lies 20 Å from the nearest other, and the cell was strained to cancel its mean normal stresses across the line, which leaves shear stresses of up to 0.3 GPa. One dislocation takes the defect.", "method": "Plane-wave PAW DFT in our DFT code, at 0 K, with no vibrations or spin–orbit coupling. Every run has a cutoff of 330 eV (the middle of its fade, and below the program's default for many elements), with our DFT code's larger frozen core for Ta, and Gaussian smearing of 0.25 eV. PBEsol relaxed the structures, at its own lattice. The values in r²SCAN and RPBE are single points on those, scaled to each one's own volume. Each supercell's energy follows our DFT code's search for lower electronic states, magnetic ones included. The reference is a perfect supercell of 216 atoms with the same length along the line. Forces are under 0.02 eV/Å, with the atoms over 11 Å across the line from the defect held, on a 1×1×2 k-mesh that is shifted by a quarter step. Half-shifted meshes of 2×2×8 and 3×3×8 in the two cells, run from the same moments with no new search, change PBEsol's binding by -0.04 eV, which is added to each method's value. They also decide between places within 0.08 eV.", "search": "At the core the learned potential PET-MAD made 47 relaxations, from unlike sites and from random leaps. DFT relaxed 5 structures: the lowest of those and some sites picked for their strain or bonding. The perfect crystal was searched likewise, with 1 in DFT.", "known_errors": "This kind of calculation narrowly missed its check against measurements. r²SCAN gave 9 of 13 bindings within a factor of 1.5 (median error 18%), while H in Al, N in Fe, O in Ta and Ag in Al were 36 to 70% too weak. Differences between like cases had 13 of 16 signs right, but a median error of 53%, where 50% was allowed. That covers only the hosts Al, Fe, Ni, Cu, Ag, Ta and W. In a test with embedded-atom potentials, this cell bound a vacancy 8% more strongly in W and 2% more strongly in Fe than a cell over twice as wide. In 5 DFT repeats, a line at least half as long again changed the binding by 0.015 eV (3%) on average. In 11 random cases, a search twice as wide and from another seed changed none by over 0.03 eV (3%). On nine bindings in Al, Cu, Mo and W, eight of them in smaller cells, r²SCAN in VASP differed by 0.012 eV (2%) on average, and by at most 0.035 eV (9%). On 27 in Al, Nb and Ta it differed by 0.029 eV (4%) on average, and most for Fe, whose moments differed too: by 0.12 eV (14%) in Ta, and by 0.23 eV in Nb, where our DFT code found no binding. In 58 tests of r²SCAN, PBEsol and RPBE on small cells, these settings gave forces within 0.5% of those at 600 eV with the default cores.", "binding_energy_eV": {"PBEsol": 0.37, "r²SCAN": 0.33, "RPBE": 0.34}, "agreement": "All find attraction. They span 0.04 eV, or 12% of their mean size.", "by_place": {"about": "PBEsol's binding at each unlike place that it relaxed, on the relaxations' mesh, plus the finer meshes' change of the best place's binding. So the other rows can be 0.1 eV off.", "columns": ["x from the core's middle (Å)", "y", "the clean site's volume (% over the crystal's)", "nearest atoms", "binding (eV)"], "rows": [[-0.5, 1.8, 11.4, "14 Ta at 2.88–3.49 Å", 0.37], [0.5, 1.8, 11.5, "14 Ta at 2.88–3.49 Å", 0.37], [-1.8, -0.7, -3.3, "11 Ta at 2.64–3.15 Å", 0.11], [-14.5, 0.0, -0.3, "14 Ta at 2.89–3.29 Å", -0.03, "between the dislocations"], [0.0, -3.1, -3.8, "14 Ta at 2.75–3.38 Å", -0.07]]}, "structures_in_PBEsol": {"about": "Of the main states. Atoms are given in Å from the guest, with z along the line, and at the core y normal to {110}. The crystal's nearest neighbours are 2.84 Å apart. A Löwdin charge depends on its basis, and suits only a comparison of the two places.", "clean_core": {"atoms_unlike_the_crystal's_by_common_neighbour_analysis_in_8.04_ang_of_line": {"other": 13}}, "at_the_core": {"ang_from_the_core's_middle": 1.9, "side": "away from the extra half-plane (stretched)", "clean_site's_Voronoi_volume_percent_over_the_crystal's": 11.4, "nearest_atoms": "14 Ta at 2.88–3.49 Å", "ang_off_its_site": 0.09, "host_atoms_that_moved_over_0.3_bonds": 0, "Lowdin_charge_e": 1.17, "moment_added_to_the_cell_muB": 0.0, "atoms": ["Mg 0.00 0.00 0.00", "Ta 1.05 2.30 -1.38", "Ta -1.02 2.32 1.37", "Ta -0.39 -2.48 -1.44", "Ta 0.50 -2.49 1.40", "Ta -1.18 -0.03 -2.81", "Ta 1.20 -0.04 2.80", "Ta -3.26 0.07 -0.06", "Ta 3.29 0.02 0.07", "Ta 2.02 2.23 1.35", "Ta -1.99 2.26 -1.36", "Ta -2.09 -2.43 1.12", "Ta -2.19 0.02 2.61", "Ta 2.21 -0.01 -2.61", "Ta 2.20 -2.47 -1.14", "Ta -2.96 -2.36 -1.52", "Ta 3.07 -2.41 1.53"]}, "in_the_perfect_crystal": {"nearest_atoms": "14 Ta at 2.90–3.29 Å", "ang_off_its_site": 0.0, "host_atoms_that_moved_over_0.3_bonds": 0, "Lowdin_charge_e": 1.2, "moment_added_to_the_cell_muB": 0.0, "atoms": ["Mg 0.00 0.00 0.00", "Ta -0.96 2.38 1.36", "Ta 0.96 -2.38 -1.36", "Ta -2.90 0.00 0.00", "Ta 2.91 -0.01 0.00", "Ta 0.96 2.38 -1.37", "Ta -0.96 -2.38 1.37", "Ta -0.97 0.00 -2.75", "Ta 0.97 0.00 2.75", "Ta -1.90 0.00 2.66", "Ta 1.90 0.00 -2.66", "Ta 1.90 2.32 1.34", "Ta -1.90 -2.32 -1.34", "Ta 1.90 -2.33 1.34", "Ta -1.90 2.33 -1.34"]}}, "run_times": ["PBEsol relaxation of the host alone in the dipole's cell, with a search for lower electronic states, in our DFT code (414 atoms): 88 s on one H200.", "a search of a defect's sites and shapes, with the learned potential PET-MAD, 2 runs (216 to 414 atoms): 52 to 308 s each on 16 vCPUs (AMD EPYC).", "PBEsol relaxation of the defect in the dipole's cell, with a search for lower electronic states, in our DFT code, 5 runs (414 atoms): 82 to 86 s each on one H100.", "PBEsol single point of the host alone in the dipole's cell, on a finer mesh, in our DFT code (414 atoms): 34 s on one H100.", "PBEsol single point of the defect in the dipole's cell, on a finer mesh, in our DFT code, 2 runs (414 atoms): 33 to 34 s each on one H100.", "r²SCAN single point of the defect in the dipole's cell, with a search for lower electronic states, in our DFT code (414 atoms): 123 s on one H100.", "r²SCAN single point of the host alone in the dipole's cell, with a search for lower electronic states, in our DFT code (414 atoms): 118 s on one H100.", "RPBE single point of the defect in the dipole's cell, with a search for lower electronic states, in our DFT code (414 atoms): 68 s on one H100.", "RPBE single point of the host alone in the dipole's cell, with a search for lower electronic states, in our DFT code (414 atoms): 64 s on one H200.", "PBEsol relaxation of the host alone in the perfect supercell, with a search for lower electronic states, in our DFT code (216 atoms): 687 s on 16 vCPUs (AMD EPYC).", "PBEsol relaxation of the defect in the perfect supercell, with a search for lower electronic states, in our DFT code (216 atoms): 3,301 s on 16 vCPUs (Intel Xeon).", "PBEsol single point of the host alone in the perfect supercell, on a finer mesh, in our DFT code (216 atoms): 20 s on one H200.", "PBEsol single point of the defect in the perfect supercell, on a finer mesh, in our DFT code (216 atoms): 22 s on one H100.", "r²SCAN single point of the defect in the perfect supercell, with a search for lower electronic states, in our DFT code (216 atoms): 40 s on one H100.", "r²SCAN single point of the host alone in the perfect supercell, with a search for lower electronic states, in our DFT code (216 atoms): 1,145 s on 16 vCPUs (AMD EPYC).", "RPBE single point of the defect in the perfect supercell, with a search for lower electronic states, in our DFT code (216 atoms): 26 s on one H100.", "RPBE single point of the host alone in the perfect supercell, with a search for lower electronic states, in our DFT code (216 atoms): 814 s on 16 vCPUs (AMD EPYC)."]}